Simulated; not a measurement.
{"formula": "K2Cm2Ti3O10", "space_group": "I4/mmm", "property": "magnetic ground state among collinear orders", "method": {"name": "r²SCAN", "program": "dft", "known_error": "On compounds of Ce, Yb and the actinides in our tests, it told rightly whether a magnet has a net moment or is an antiferromagnet in 29 of 41, and gave moments to 30 of 43 that have no magnetic order."}, "notes": ["The moments are spins alone, and a site's is that within a sphere whose radius is about 0.4 of its atom's shortest bond.", "The values with spin–orbit coupling rest on a further run, with no atom moved and the spins started along c. All the others leave it out.", "Nearly all the compounds of Cm from which the hull is built are copies of like elements' compounds, so a missing competing phase is likelier than usual.", "The gap in r²SCAN is typically 20 to 30% too narrow, by our tests.", "With spin–orbit coupling a gap in r²SCAN is usually too narrow, so it needn't be nearer the real one than the gap without."], "caution": "Some of these results are doubtful; see the notes after them.", "values": {"magnetic_order": "antiferromagnetic", "kind_of_order_is_decided_in_this_method": true, "net_moment_μB_per_formula_unit": 0.0, "site_moments_μB": {"Cm": [6.56, -6.56]}, "with_spin_orbit": {"sizes_of_spin_moments_μB": {"Cm": 6.39}}, "without_it_on_the_same_k_points": {"sizes_of_spin_moments_μB": {"Cm": 6.56}}, "list_of_orders": [{"order": "the ground state's order (spins opposed in all of the Cm–Cm pairs at 3.86 Å, none at 4.25 Å, none at 5.45 Å and all at 5.74 Å)", "energy_meV_per_magnetic_atom": -7.0}, {"order": "spins opposed in all of the Cm–Cm pairs at 3.86 Å, all at 4.25 Å, none at 5.45 Å and none at 5.74 Å", "energy_meV_per_magnetic_atom": -6.0}, {"order": "spins opposed in half of the Cm–Cm pairs at 3.86 Å, all at 4.25 Å, all at 5.45 Å and half at 5.74 Å", "energy_meV_per_magnetic_atom": -4.1}, {"order": "spins opposed in half of the Cm–Cm pairs at 3.86 Å, none at 4.25 Å, all at 5.45 Å and half at 5.74 Å", "energy_meV_per_magnetic_atom": -3.9}, {"order": "parallel spins", "energy_meV_per_magnetic_atom": 0}]}, "structure": {"cell": {"a": 3.856, "c": 29.533}, "sites": [["K", "4e", 0, 0, 0.2921], ["Cm", "4e", 0, 0, 0.4281], ["Ti", "2a", 0, 0, 0], ["Ti", "4e", 0, 0, 0.1394], ["O", "4c", 0, 0.5, 0], ["O", "4e", 0, 0, 0.0646], ["O", "4e", 0, 0, 0.1986], ["O", "8g", 0, 0.5, 0.1257]], "relaxed_in": "r²SCAN", "starting_structure": "a guess, made by putting other elements into another crystal's structure, with its cell estimated from like compounds, by learned potentials and a fit to DFT's volumes"}, "ground_state": {"method": "r²SCAN", "program": "dft", "energy_above_hull_meV_per_atom": 15}, "notes_on_the_results": {"notes": ["By their coarse meshes of k-points, the list's energies can be several meV off.", "Spins are opposed in all of the Cm–Cm pairs at 3.86 Å and in none at 4.25 Å. The spins form alternating (110) layers, 2.7 Å apart. The pairs that O bridges at over 140° are Cm–O–Cm at 5.45 Å (171°), all parallel; and Cm–O–Cm at 5.74 Å (180°), all opposed.", "This is the lowest state found from eight collinear starts. The list's distances and energies, per Cm, are from rougher runs with fewer k-points, on the structure relaxed from parallel spins. With the full k-points, and relaxed only where that promised a gain, this state lies 7.1 meV per Cm below parallel spins. Relaxing this order promised next to no gain, so its structure is the one to which the parallel start relaxed. The list leaves out further states, from −2.0 up.", "The ground state's band edges weren't searched for again with spin–orbit coupling, so its gap with that may be too wide."]}}